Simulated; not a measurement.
{"series": "Pairs of Zr on a site of Sc with a defect on a site of O in bixbyite Sc2O3, at the charge +1", "what_changes": "the partner", "about": "These values are gathered from the members' own records, and the series may have further members that aren't given here. A pair of members is compared in the methods that have both. The methods disagree on it if two put it in opposite orders, each by more than any stated margin, and it's otherwise too close to tell if one is within that margin. Signs are counted likewise. A percentage is null where the mean size is within the margin. Agreement between methods doesn't show that they're right.", "quantities": [{"quantity": "the relaxation volume with the Fermi level tied to the conduction band's edge, in Å³", "methods_and_checks": ["Plane-wave PAW DFT, from supercells' stresses, with each method on its own lattice. Against measurements, and as a share of their mean size, HSE06 missed the volumes of 12 dopants in Si, Ge, GaAs and diamond by 20% on average, the pressure shifts of 16 levels in Si, Ge, GaAs and InP by 19%, and the traceless dipoles of 6 defects in Si and diamond by 26%, with every clear sign right. Most of those levels' shifts are largely the band's own. No other host was checked, and so no oxide or nitride."], "members": [{"member": "F on a site of O", "HSE06": 6.4, "DD-r²SCAN": 6.3, "r²SCAN": 6.6}, {"member": "N on a site of O", "HSE06": 5.4, "DD-r²SCAN": 5.6, "r²SCAN": 5.6}, {"member": "a vacancy of O", "HSE06": 2.8, "DD-r²SCAN": 2.9, "r²SCAN": 3.2}], "agreement": {"margin": 0.7, "all methods": {"on_each_member's_sign": {"agree": 3, "disagree": 0}, "on_each_pair's_order": {"agree": 2, "disagree": 0, "too_close_to_tell": 1}}, "DD-r²SCAN against HSE06": {"on_each_member's_sign": {"agree": 3, "disagree": 0}, "on_each_pair's_order": {"agree": 2, "disagree": 0, "too_close_to_tell": 1}, "mean_difference": 0.0667, "mean_absolute_difference_as_percent_of_the_mean_size": 2.7, "mean_absolute_difference_in_changes_between_members_as_percent_of_their_mean_size": 8.3}, "r²SCAN against HSE06": {"on_each_member's_sign": {"agree": 3, "disagree": 0}, "on_each_pair's_order": {"agree": 3, "disagree": 0}, "mean_difference": 0.267, "mean_absolute_difference_as_percent_of_the_mean_size": 5.5, "mean_absolute_difference_in_changes_between_members_as_percent_of_their_mean_size": 5.6}}}]}